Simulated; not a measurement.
{"material": "P-4m2 InGaSb₂(100) [zincblende (110)] on F-43m BN(110)", "family": "junctions of semiconductors and insulators", "design": {"substrate": "BN F-43m", "film": "InGaSb2", "fit": 1}, "method": "One abrupt interface between two stoichiometric slabs in vacuum, at 0 K, with the film strained to the substrate. Indices are on the axes of each space group's standard setting. Each crystal was relaxed beforehand in r²SCAN+rVV10 in VASP. The learned potential PET-MAD ranked its faces and endings, and with D3 chose the arrangement, and but for magnetic metals and some other magnets set the film's thinning and inner displacements and each slab's far face, which DFT holds as they are. r²SCAN+rVV10 in our DFT code (PAW, 480 eV, dipole correction) relaxed up to 6 Å on each side of the interface, and the same atoms of each slab alone, for up to three pairs of endings. The values are those of the pair with the highest work of separation less the cost of its two cuts, which is the potential's less what the bare slabs gain in DFT. Band edges are those of the unstrained bulk crystals in HSE06, plus any spin–orbit shift from r²SCAN in VASP, lined up by the atoms' potentials in each slab's middle, and followed to the interface along any field there.", "check_against_measurements": {"summary": "The valence offsets were compared with published measurements on 103 pairs, whatever face was measured, and the conduction offsets on 40, many of them derived from measured gaps. They were 0.91 and 0.93 eV off (root mean square). Half of the valence offsets were within 0.38 eV, but 19 missed by over 1 eV, and the worst by 3.9 eV. Sorted afterwards, those with a face that is said to be made neutral by a partly filled plane, or with a warning of a field, did no better than predicting no change, and those with a gap of over 6 eV were about 1.2 eV off. The work and the dipole are unchecked. About a fifth of the library was added after this comparison: most of its magnets, ordered alloys and semimetals, every crystal of over 24 atoms, and those with Pr, Nd or a noble gas.", "properties": {"valence offset": {"bar": "missed, with a mean error in a change of 0.92 eV, against a bar of 0.35 and 1.76 for predicting no change", "least_change_taken_as_resolved": "0.95 eV"}, "conduction offset": {"bar": "missed, with a mean error in a change of 0.70 eV, against a bar of 0.35 and 1.42 for predicting no change", "least_change_taken_as_resolved": "0.95 eV"}}}, "known_limit": "Our DFT code often warns that a k-mesh, which is shifted off Γ, lacks the crystal's symmetry. For 107 bulk crystals with that warning, the HSE06 gaps were within 0.1 eV of VASP's. Its effect on the slabs is untested.", "warnings": ["Under this face, InGaSb₂'s ordered cell has planes with unlike shares of In and Ga, where a random alloy's are alike. So its bare levels and the values belong to this ordering and ending, and needn't be the alloy's.", "InGaSb₂ is a small ordered cell, which stands for a crystal whose mixed atoms are usually disordered. Its gap and band edges may differ from a random one's by a few tenths of an eV.", "Nothing tests how far the two crystals would react in time, or whether this interface could be grown. Other faces, endings or oxygen contents can give very different values."], "caution": "Some of these results are doubtful; see the notes after them.", "substrate": {"formula": "BN", "space_group": "F-43m", "lattice_lengths_A": [3.611, 3.611, 3.611], "face": "(110)", "cells_in_the_ending": 1, "outer_planes_before_relaxing": "BN, BN at 1.3 Å, BN at 2.6 Å", "on_the_relaxed_bare_face": "each element's outermost atom lies at a depth of 0.0 Å for N and 0.2 Å for B", "hse06_gap_eV": 5.79, "r2scan_rvv10_gap_without_spin_orbit_coupling_eV": 4.96, "spin_orbit_coupling_included": false, "bare_ionisation_energy_eV": 7.96, "bare_electron_affinity_eV": 2.17}, "film": {"formula": "InGaSb2", "space_group": "P-4m2", "lattice_lengths_A": [4.445, 4.445, 6.388], "face": "(100)", "cells_in_the_ending": 1, "outer_planes_before_relaxing": "GaSb, InSb at 2.2 Å", "on_the_relaxed_bare_face": "each element's outermost atom lies at a depth of 0.0 Å for Sb, 0.9 Å for Ga and 2.5 Å for In", "note": "The lattice lengths are the unstrained crystal's, and the bare levels the strained film's.", "hse06_gap_eV": 0.11, "r2scan_rvv10_gap_without_spin_orbit_coupling_eV": 0.06, "spin_orbit_coupling_included": true, "bare_ionisation_energy_eV": 4.56, "bare_electron_affinity_eV": 4.44}, "fit": "1 cell of InGaSb₂(100) on 3 of BN(110), with [010] along [1-1-2], in 27.7 Å² and 86 atoms; the film is strained by −0.5% and −2.1% in the plane and +1.1% along its normal", "values": {"valence_offset_eV": 2.62, "conduction_offset_eV": -3.06, "work_of_separation_J_per_m2": 0.31, "shortest_distance_across_A": 2.85, "interface_dipole_eV": -0.78, "alignment": "straddling (type I), with the lower conduction edge in InGaSb₂ and the higher valence edge in InGaSb₂"}, "standard_errors": {"valence_offset_eV": 0.26, "conduction_offset_eV": 0.26, "interface_dipole_eV": 0.18, "shortest_distance_across_A": 0.13}, "definitions": {"valence_offset_eV": "The film's valence edge less the substrate's.", "conduction_offset_eV": "The film's conduction edge less the substrate's.", "work_of_separation_J_per_m2": "The energy to part the interface into two relaxed slabs, with the film still strained.", "shortest_distance_across_A": "The shortest distance between an atom of the substrate and one of the film.", "interface_dipole_eV": "How far joining raises the film's levels against the substrate's, from where a common vacuum level puts them.", "standard_errors": "Rough allowances for tied endings, a field in a slab, charge in r²SCAN's bands or a semimetal's gap on the k-mesh. They aren't statistical, and leave out the method's own error."}, "search": ["the learned potential PET-MAD, with D3's dispersion, relaxed 32 placings of 2 pairs of endings, and has a work of separation of 0.26 J/m² for this one", "BN ends, before relaxing and in one cell of its face, in BN, BN at 1.3 Å, BN at 2.6 Å", "InGaSb₂ ends, before relaxing and in one cell of its face, in GaSb, InSb at 2.2 Å", "InGaSb₂'s indices are on its ordered cell's axes, and its (100) is the (110) face of its parent zincblende"], "other_endings": ["in the same DFT with InGaSb₂ ending in InSb, GaSb at 2.2 Å, which ranks 0.01 J/m² behind: valence offset +3.15 eV, conduction offset −2.53 eV, dipole −0.42 eV and work of separation 0.30 J/m², with a bare ionisation energy of 4.39 eV for InGaSb₂ and Sb–B nearest across (its joined cell's furthest atom, of In, moved 0.61 Å)", "another pair of endings ties with the first, in this ranking or in the potential's alone, so its values could have come first"], "bonding": "shortest distance across 2.85 Å (Sb–B, the film's atom first); contacts within 1.17 times their covalent radii and 0.7 Å of both atoms' shortest: none", "structure": {"cell_A": [[2.553, 3.611, 0.0], [-5.106, 3.611, 0.0], [0.0, 0.0, 50.4]], "symbols": "B N B N B N B N B N B N B N B N B N B N B N B N B N B N B N B N B N B N B N B N B N B N B N B N B N B N B N B N B N B N B N B N B N In Sb Ga Sb In Sb Ga Sb In Sb Ga Sb In Sb Ga Sb In Sb Ga Sb", "substrate_atoms": 66, "positions_from_the_learned_potential_A": [[-2.55, 7.03, 7.34], [-3.83, 2.76, 7.12], [-1.28, 5.41, 8.34], [-2.55, 4.53, 8.36], [-2.55, 3.61, 9.68], [-1.28, 6.32, 9.67], [-1.28, 5.42, 10.94], [-2.55, 4.51, 10.94], [-2.55, 7.22, 12.21], [-1.28, 6.32, 12.21], [-1.28, 5.42, 13.49], [-2.55, 4.51, 13.49], [-2.55, 3.61, 14.77], [-3.83, 2.71, 14.77], [-1.28, 5.42, 16.04], [-2.55, 4.51, 16.04], [-2.55, 3.61, 17.29], [-1.28, 6.32, 17.31], [-1.27, 5.41, 18.62], [-2.55, 4.54, 18.61], [-2.55, 3.42, 19.63], [-3.83, 2.77, 19.85], [-0.0, 3.42, 7.34], [1.28, 2.76, 7.12], [-3.83, 5.41, 8.34], [-0.0, 0.92, 8.36], [-2.55, 7.22, 9.68], [1.28, 2.71, 9.67], [-3.83, 5.42, 10.94], [0.0, 0.9, 10.94], [0.0, 3.61, 12.21], [1.28, 2.71, 12.21], [-3.83, 5.42, 13.49], [0.0, 0.9, 13.49], [-5.11, 3.61, 14.77], [1.28, 2.71, 14.77], [-3.83, 5.42, 16.04], [0.0, 0.9, 16.04], [-2.55, 7.22, 17.29], [1.28, 2.71, 17.31], [-3.83, 5.41, 18.63], [-0.0, 0.92, 18.62], [-2.55, 7.03, 19.64], [1.28, 2.76, 19.86], [-2.55, 3.42, 7.34], [-1.28, 2.76, 7.12], [-1.28, 1.8, 8.34], [-0.0, 4.53, 8.36], [0.0, 3.61, 9.68], [-1.28, 2.71, 9.67], [-1.28, 1.81, 10.94], [0.0, 4.51, 10.94], [-2.55, 3.61, 12.21], [-1.28, 2.71, 12.21], [-1.28, 1.81, 13.49], [0.0, 4.51, 13.49], [0.0, 3.61, 14.77], [-1.28, 2.71, 14.77], [-1.28, 1.81, 16.04], [0.0, 4.51, 16.04], [0.0, 3.61, 17.3], [-1.28, 2.71, 17.31], [-1.28, 1.8, 18.63], [0.0, 4.53, 18.62], [0.0, 3.44, 19.68], [-1.28, 2.76, 19.85], [1.31, 3.48, 42.53], [-3.87, 4.43, 43.28], [-2.94, 3.78, 40.86], [-0.45, 4.73, 40.8], [0.93, 3.74, 38.56], [-4.07, 4.58, 38.55], [-2.89, 3.74, 36.31], [-0.42, 4.7, 36.31], [0.93, 3.74, 34.06], [-4.07, 4.58, 34.06], [-2.89, 3.74, 31.81], [-0.42, 4.7, 31.82], [0.93, 3.74, 29.57], [-4.07, 4.58, 29.56], [-2.86, 3.72, 27.35], [-0.38, 4.67, 27.27], [0.88, 3.77, 24.88], [-4.1, 4.59, 25.16], [-2.54, 3.53, 23.34], [-0.31, 4.67, 22.48]], "relaxed_positions_A": [[-2.55, 7.03, 7.34], [-3.83, 2.76, 7.12], [-1.28, 5.41, 8.34], [-2.55, 4.53, 8.36], [-2.55, 3.61, 9.68], [-1.28, 6.32, 9.67], [-1.28, 5.42, 10.94], [-2.55, 4.51, 10.94], [-2.55, 7.22, 12.21], [-1.28, 6.32, 12.21], [-1.28, 5.42, 13.49], [-2.55, 4.51, 13.49], [-2.55, 3.61, 14.77], [-3.83, 2.71, 14.77], [-1.28, 5.42, 16.04], [-2.55, 4.51, 16.04], [-2.55, 3.6, 17.3], [-1.28, 6.31, 17.31], [-1.27, 5.39, 18.63], [-2.55, 4.52, 18.61], [-2.55, 3.42, 19.63], [-3.83, 2.76, 19.85], [-0.0, 3.42, 7.34], [1.28, 2.76, 7.12], [-3.83, 5.41, 8.34], [-0.0, 0.92, 8.36], [-2.55, 7.22, 9.68], [1.28, 2.71, 9.67], [-3.83, 5.42, 10.94], [0.0, 0.9, 10.94], [0.0, 3.61, 12.21], [1.28, 2.71, 12.21], [-3.83, 5.42, 13.49], [0.0, 0.9, 13.49], [-5.11, 3.61, 14.77], [1.28, 2.71, 14.77], [-3.83, 5.42, 16.04], [0.0, 0.9, 16.04], [-2.56, 7.21, 17.3], [1.27, 2.71, 17.31], [-3.83, 5.41, 18.65], [0.0, 0.92, 18.62], [-2.56, 7.03, 19.64], [1.28, 2.74, 19.87], [-2.55, 3.42, 7.34], [-1.28, 2.76, 7.12], [-1.28, 1.8, 8.34], [-0.0, 4.53, 8.36], [0.0, 3.61, 9.68], [-1.28, 2.71, 9.67], [-1.28, 1.81, 10.94], [0.0, 4.51, 10.94], [-2.55, 3.61, 12.21], [-1.28, 2.71, 12.21], [-1.28, 1.81, 13.49], [0.0, 4.51, 13.49], [0.0, 3.61, 14.77], [-1.28, 2.71, 14.77], [-1.28, 1.81, 16.04], [0.0, 4.51, 16.04], [-0.01, 3.6, 17.31], [-1.28, 2.7, 17.31], [-1.28, 1.79, 18.64], [-0.0, 4.52, 18.63], [0.0, 3.46, 19.75], [-1.28, 2.74, 19.85], [1.33, 3.43, 42.4], [-3.85, 4.38, 43.15], [-2.92, 3.73, 40.73], [-0.43, 4.68, 40.67], [0.95, 3.69, 38.43], [-4.05, 4.52, 38.42], [-2.87, 3.69, 36.18], [-0.4, 4.65, 36.18], [0.95, 3.69, 33.93], [-4.05, 4.52, 33.93], [-2.87, 3.69, 31.68], [-0.4, 4.65, 31.69], [0.95, 3.69, 29.44], [-4.05, 4.52, 29.43], [-2.84, 3.67, 27.24], [-0.36, 4.62, 27.11], [0.92, 3.69, 24.74], [-4.06, 4.52, 25.02], [-2.5, 3.51, 23.19], [-0.27, 4.64, 22.33]], "largest_force_eV_per_A": 0.246}, "notes_on_the_results": {"warnings": ["r²SCAN inverts InGaSb₂'s bands, at least with spin–orbit coupling, so its shifts are those of its p and s levels at Γ, which were told apart once beforehand. Its edges are less sure for that."]}, "run_times": ["structure search with the learned potential PET-MAD and D3 (86 atoms): 300 s on 16 vCPUs (AMD EPYC).", "r²SCAN+rVV10 potentials and edges of a bulk crystal in our DFT code, 2 runs (2 to 4 atoms): 4 to 5 s each on 16 vCPUs (AMD EPYC).", "HSE06 band edges of a bulk crystal in our DFT code, 2 runs (2 to 4 atoms): 6 s each on 16 vCPUs (AMD EPYC).", "r²SCAN+rVV10 relaxation of a slab in our DFT code, 5 runs (20 to 86 atoms): 42 to 426 s each on 16 vCPUs (AMD EPYC, Intel Xeon).", "r²SCAN+rVV10 single point of a slab in our DFT code, 5 runs (20 to 86 atoms): 16 to 72 s each on 16 vCPUs (AMD EPYC)."]}